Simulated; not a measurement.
{"formula": "RbLi2VS4", "space_group": "Ama2", "property": "band gap", "method": {"name": "HSE06, without phonons or spin–orbit coupling, but for the values that name the coupling", "program": "dft", "known_error": "We have no test on such crystals, and in our tests on other compounds of early transition metals HSE06 was usually wider than the measured gap, mostly an edge of absorption, by 0.4 to 1.0 eV."}, "notes": ["Coordinates of k are in the reciprocal axes of the conventional cell."], "values": {"band_gap_eV": 2.5, "gap_type": "indirect", "valence_top_at": "zone-boundary point k = (0, 1, 0)", "conduction_bottom_at": "Γ", "least_direct_gap_eV": 2.54, "least_direct_gap_at": "zone-boundary point k = (0, 1, 0)", "band_gap_with_spin_orbit_eV": 2.5}, "structure": {"cell": {"a": 7.409, "b": 18.447, "c": 5.765}, "sites": [["Rb", "4b", 0.25, 0.183, 0], ["Li", "4a", 0, 0, 0.3112], ["Li", "4b", 0.25, 0.3932, 0.248], ["V", "4b", 0.25, 0.3806, 0.7486], ["S", "4b", 0.25, 0.2923, 0.5142], ["S", "4b", 0.25, 0.481, 0.5522], ["S", "8c", 0.0144, 0.3784, 0.9663]], "relaxed_in": "r²SCAN+rVV10", "starting_structure": "a guess, made by putting other elements into another crystal's structure, and relaxing or resizing it with learned potentials"}, "ground_state": {"method": "r²SCAN+rVV10", "program": "dft", "energy_above_hull_meV_per_atom": 4, "band_gap_eV": 1.72, "magnetic_order": "none"}, "notes_on_the_results": {"notes": ["Spin–orbit coupling doesn't change the gap in r²SCAN on this structure, and so is taken not to change HSE06's."]}, "run_times": {"this_property": ["HSE06 single point with band energies (16 atoms, 36 k-points, bands at 3 k-points): 15 s on 16 vCPUs (AMD EPYC).", "r²SCAN single point, 2 runs (16 atoms): 17 s (24 k-points) and 44 s (120 k-points) on 4 vCPUs (Intel Xeon).", "r²SCAN single point with band energies (16 atoms, 24 k-points, bands at 49 k-points): 20 s on 16 vCPUs (Intel Xeon).", "r²SCAN single point with band energies (16 atoms, 24 k-points, bands at 8 k-points): 26 s on 4 vCPUs (Intel Xeon).", "r²SCAN+SOC single point with band energies (16 atoms, 24 k-points, with a search for the band edges over many further k-points): 68 s on 16 vCPUs (Intel Xeon).", "Together these used 33 vCPU-minutes.", "Of these, the runs added for a study of the band edges with spin–orbit coupling (methods run: r²SCAN, r²SCAN+SOC) used 29 vCPU-minutes.", "A calculation may also rest on runs that weren't added for it."]}}